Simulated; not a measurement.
{"material": "R-3m GeSb₂Te₄(0001) on P2₁/m ZrSe₃(001)", "family": "junctions of semiconductors and insulators", "design": {"substrate": "ZrSe3", "film": "GeSb2Te4", "fit": 1}, "method": "One abrupt interface between two stoichiometric slabs in vacuum, at 0 K, with the film strained to the substrate. Indices are on the axes of each space group's standard setting. Each crystal was relaxed beforehand in r²SCAN+rVV10 in VASP. The learned potential PET-MAD ranked its faces and endings, and with D3 chose the arrangement, and but for magnetic metals and some other magnets set the film's thinning and inner displacements and each slab's far face, which DFT holds as they are. r²SCAN+rVV10 in our DFT code (PAW, 480 eV, dipole correction) relaxed up to 6 Å on each side of the interface, and the same atoms of each slab alone, for up to three pairs of endings. The values are those of the pair with the highest work of separation less the cost of its two cuts, which is the potential's less what the bare slabs gain in DFT. Band edges are those of the unstrained bulk crystals in HSE06, plus any spin–orbit shift, lined up by the atoms' potentials in each slab's middle, and followed to the interface along any field there. The spin–orbit shifts of GeSb₂Te₄ are HSE06's own, on that build. They're how far the whole zone's edges move, against the mean potential, when the coupling is turned on. The spin–orbit shifts of ZrSe₃ are from r²SCAN in VASP.", "check_against_measurements": {"summary": "The valence offsets were compared with published measurements on 103 pairs, whatever face was measured, and the conduction offsets on 40, many of them derived from measured gaps. They were 0.91 and 0.93 eV off (root mean square). Half of the valence offsets were within 0.38 eV, but 19 missed by over 1 eV, and the worst by 3.9 eV. Sorted afterwards, those with a face that is said to be made neutral by a partly filled plane, or with a warning of a field, did no better than predicting no change, and those with a gap of over 6 eV were about 1.2 eV off. The work and the dipole are unchecked. About a fifth of the library was added after this comparison: most of its magnets, ordered alloys and semimetals, every crystal of over 24 atoms, and those with Pr, Nd or a noble gas.", "properties": {"valence offset": {"bar": "missed, with a mean error in a change of 0.92 eV, against a bar of 0.35 and 1.76 for predicting no change", "least_change_taken_as_resolved": "0.95 eV"}, "conduction offset": {"bar": "missed, with a mean error in a change of 0.70 eV, against a bar of 0.35 and 1.42 for predicting no change", "least_change_taken_as_resolved": "0.95 eV"}}}, "known_limit": "Our DFT code often warns that a k-mesh, which is shifted off Γ, lacks the crystal's symmetry. For 107 bulk crystals with that warning, the HSE06 gaps were within 0.1 eV of VASP's. Its effect on the slabs is untested.", "warnings": ["GeSb₂Te₄ is a small ordered cell, which stands for a crystal whose mixed atoms are usually disordered. Its gap and band edges may differ from a random one's by a few tenths of an eV.", "Nothing tests how far the two crystals would react in time, or whether this interface could be grown. Other faces, endings or oxygen contents can give very different values."], "caution": "Some of these results are doubtful; see the notes after them.", "substrate": {"formula": "ZrSe3", "space_group": "P2_1/m", "lattice_lengths_A": [5.418, 3.761, 9.544], "face": "(001)", "cells_in_the_ending": 1, "outer_planes_before_relaxing": "Se₂, Zr at 1.7 Å, Se at 2.6 Å", "on_the_relaxed_bare_face": "each element's outermost atom lies at a depth of 0.0 Å for Se and 1.6 Å for Zr", "hse06_gap_eV": 0.94, "r2scan_rvv10_gap_without_spin_orbit_coupling_eV": 0.56, "spin_orbit_coupling_included": true, "bare_ionisation_energy_eV": 5.7, "bare_electron_affinity_eV": 4.75}, "film": {"formula": "GeSb2Te4", "space_group": "R-3m", "lattice_lengths_A": [4.26, 4.26, 41.25], "face": "(0001)", "cells_in_the_ending": 1, "outer_planes_before_relaxing": "Te, Sb at 1.7 Å", "on_the_relaxed_bare_face": "each element's outermost atom lies at a depth of 0.0 Å for Te, 1.7 Å for Sb and 5.3 Å for Ge", "note": "The lattice lengths are the unstrained crystal's, and the bare levels the strained film's.", "hse06_gap_eV": 0.12, "r2scan_rvv10_gap_without_spin_orbit_coupling_eV": 0.31, "spin_orbit_coupling_included": true, "bare_ionisation_energy_eV": 4.64, "bare_electron_affinity_eV": 4.52}, "fit": "5 cells of GeSb₂Te₄(0001) on 4 of ZrSe₃(001), with [10-10] along [010], in 81.5 Å² and 166 atoms; the film is strained by +1.9% and +1.7% in the plane and −2.1% along its normal", "values": {"valence_offset_eV": 0.93, "conduction_offset_eV": 0.11, "work_of_separation_J_per_m2": 0.3, "shortest_distance_across_A": 3.81, "interface_dipole_eV": -0.12, "alignment": "between types I and II, as the two conduction edges are nearly level"}, "standard_errors": {"valence_offset_eV": 0.2, "conduction_offset_eV": 0.2, "interface_dipole_eV": 0.2}, "definitions": {"valence_offset_eV": "The film's valence edge less the substrate's.", "conduction_offset_eV": "The film's conduction edge less the substrate's.", "work_of_separation_J_per_m2": "The energy to part the interface into two relaxed slabs, with the film still strained.", "shortest_distance_across_A": "The shortest distance between an atom of the substrate and one of the film.", "interface_dipole_eV": "How far joining raises the film's levels against the substrate's, from where a common vacuum level puts them.", "standard_errors": "Rough allowances for tied endings, a field in a slab, charge in r²SCAN's bands or a semimetal's gap on the k-mesh. They aren't statistical, and leave out the method's own error."}, "search": ["the learned potential PET-MAD, with D3's dispersion, relaxed 32 placings, and has a work of separation of 0.31 J/m² for this one", "ZrSe₃ ends, before relaxing and in one cell of its face, in Se₂, Zr at 1.7 Å, Se at 2.6 Å", "GeSb₂Te₄ ends, before relaxing and in one cell of its face, in Te, Sb at 1.7 Å"], "other_endings": [], "bonding": "shortest distance across 3.81 Å (Te–Se, the film's atom first); contacts within 1.17 times their covalent radii and 0.7 Å of both atoms' shortest: none", "structure": {"cell_A": [[-7.522, 0.0, 0.0], [-3.761, -10.835, 0.0], [0.0, 0.0, 67.2]], "symbols": "Se Se Zr Se Se Zr Se Se Se Se Zr Se Se Zr Se Se Se Se Zr Se Se Zr Se Se Se Se Zr Se Se Zr Se Se Se Se Zr Se Se Zr Se Se Se Se Zr Se Se Zr Se Se Se Se Zr Se Se Zr Se Se Se Se Zr Se Se Zr Se Se Se Se Zr Se Se Zr Se Se Se Se Zr Se Se Zr Se Se Se Se Zr Se Se Zr Se Se Se Se Zr Se Se Zr Se Se Te Sb Te Ge Te Sb Te Te Sb Te Ge Te Sb Te Te Sb Te Ge Te Sb Te Te Sb Te Ge Te Sb Te Te Sb Te Ge Te Sb Te Te Sb Te Ge Te Sb Te Te Sb Te Ge Te Sb Te Te Sb Te Ge Te Sb Te Te Sb Te Ge Te Sb Te Te Sb Te Ge Te Sb Te", "substrate_atoms": 96, "positions_from_the_learned_potential_A": [[-6.58, -0.19, 7.37], [-6.59, -3.26, 7.39], [-4.7, -4.44, 9.01], [-4.7, -1.73, 10.0], [-6.58, -4.44, 10.99], [-6.58, -1.73, 11.98], [-4.7, -2.93, 13.59], [-4.7, -0.57, 13.64], [-6.58, -4.36, 16.82], [-6.58, -2.01, 16.88], [-4.7, -3.21, 18.48], [-4.7, -0.49, 19.46], [-6.58, -3.21, 20.47], [-6.58, -0.5, 21.44], [-4.7, -1.69, 23.05], [-4.7, -4.76, 23.11], [-6.58, -3.13, 26.29], [-6.58, -0.77, 26.34], [-4.7, -1.97, 27.95], [-4.7, -4.68, 28.93], [-6.58, -1.97, 29.93], [-6.58, -4.68, 30.9], [-4.68, -0.45, 32.53], [-4.7, -3.51, 32.55], [-2.82, -0.19, 7.37], [-2.83, -3.26, 7.39], [-8.47, -4.44, 9.01], [-0.94, -1.73, 10.0], [-2.82, -4.44, 10.99], [-2.82, -1.73, 11.98], [-8.46, -2.93, 13.59], [-0.94, -0.57, 13.64], [-2.82, -4.36, 16.82], [-2.82, -2.01, 16.88], [-8.46, -3.21, 18.48], [-0.94, -0.49, 19.46], [-2.82, -3.21, 20.47], [-2.82, -0.5, 21.44], [-0.94, -1.69, 23.05], [-8.46, -4.76, 23.11], [-2.82, -3.13, 26.29], [-2.82, -0.77, 26.34], [-0.94, -1.97, 27.95], [-8.46, -4.68, 28.93], [-2.82, -1.97, 29.93], [-2.82, -4.68, 30.9], [-0.95, -0.44, 32.54], [-8.46, -3.51, 32.55], [-6.58, -5.6, 7.37], [-6.59, -8.68, 7.39], [-4.7, -9.86, 9.01], [-4.7, -7.15, 10.0], [-6.58, -9.86, 10.99], [-6.58, -7.15, 11.98], [-4.7, -8.35, 13.59], [-4.7, -5.99, 13.64], [-6.58, -9.78, 16.82], [-6.58, -7.43, 16.88], [-4.7, -8.62, 18.48], [-4.7, -5.91, 19.46], [-6.58, -8.63, 20.47], [-6.58, -5.91, 21.44], [-4.7, -7.11, 23.05], [-4.7, -10.18, 23.11], [-6.58, -8.55, 26.29], [-6.58, -6.19, 26.34], [-4.7, -7.39, 27.95], [-4.7, -10.1, 28.93], [-6.58, -7.39, 29.93], [-6.58, -10.09, 30.9], [-4.7, -5.86, 32.53], [-4.69, -8.92, 32.55], [-2.82, -5.6, 7.37], [-10.35, -8.68, 7.39], [-8.47, -9.86, 9.01], [-8.46, -7.15, 10.0], [-10.34, -9.86, 10.99], [-2.82, -7.15, 11.98], [-8.46, -8.35, 13.59], [-8.46, -5.99, 13.64], [-10.34, -9.78, 16.82], [-2.82, -7.43, 16.88], [-8.46, -8.62, 18.48], [-8.46, -5.91, 19.46], [-10.34, -8.63, 20.47], [-2.82, -5.91, 21.44], [-8.46, -7.11, 23.05], [-8.46, -10.18, 23.11], [-10.34, -8.55, 26.29], [-2.82, -6.19, 26.34], [-8.46, -7.39, 27.95], [-8.46, -10.1, 28.93], [-2.82, -7.39, 29.93], [-10.34, -10.1, 30.9], [-8.45, -5.86, 32.53], [-8.48, -8.93, 32.56], [-7.83, -6.77, 59.83], [-6.57, -8.94, 58.17], [-5.32, -6.77, 56.19], [-7.83, -6.77, 54.56], [-6.57, -8.94, 52.9], [-9.08, -8.94, 50.92], [-7.82, -6.77, 49.26], [-6.58, -8.94, 46.39], [-5.32, -6.77, 44.73], [-7.83, -6.77, 42.76], [-6.57, -8.94, 41.1], [-9.07, -8.94, 39.49], [-7.84, -6.77, 37.49], [-6.56, -8.93, 35.85], [-4.07, -8.94, 59.83], [-6.57, -0.27, 58.17], [-9.08, -8.94, 56.19], [-4.07, -8.94, 54.56], [-6.57, -0.27, 52.9], [-1.55, -0.27, 50.92], [-4.06, -8.94, 49.26], [-6.58, -0.27, 46.39], [-9.08, -8.94, 44.73], [-4.07, -8.94, 42.76], [-6.57, -0.27, 41.1], [-1.55, -0.27, 39.49], [-4.07, -8.93, 37.5], [-6.56, -0.27, 35.85], [-7.83, -2.44, 59.83], [-6.57, -4.6, 58.17], [-5.32, -2.44, 56.19], [-7.83, -2.44, 54.56], [-6.57, -4.61, 52.9], [-9.08, -4.6, 50.92], [-7.82, -2.44, 49.26], [-6.58, -4.61, 46.39], [-5.32, -2.44, 44.73], [-7.83, -2.44, 42.76], [-6.57, -4.6, 41.1], [-9.07, -4.6, 39.48], [-7.84, -2.44, 37.49], [-6.57, -4.61, 35.85], [-4.07, -0.27, 59.83], [-2.81, -2.44, 58.17], [-1.56, -0.27, 56.19], [-4.07, -0.27, 54.56], [-2.81, -2.44, 52.9], [-5.32, -2.44, 50.92], [-4.06, -0.27, 49.26], [-2.81, -2.44, 46.39], [-1.56, -0.27, 44.73], [-4.07, -0.27, 42.76], [-2.81, -2.44, 41.1], [-5.31, -2.44, 39.48], [-4.07, -0.27, 37.49], [-2.81, -2.42, 35.82], [-4.07, -4.61, 59.83], [-2.81, -6.77, 58.17], [-9.08, -4.6, 56.19], [-4.07, -4.6, 54.56], [-2.81, -6.77, 52.9], [-5.32, -6.77, 50.92], [-4.06, -4.61, 49.26], [-2.81, -6.77, 46.39], [-9.08, -4.61, 44.73], [-4.07, -4.61, 42.76], [-2.81, -6.77, 41.1], [-5.31, -6.76, 39.48], [-4.07, -4.6, 37.48], [-2.81, -6.79, 35.82]], "relaxed_positions_A": [[-6.58, -0.19, 7.37], [-6.59, -3.26, 7.39], [-4.7, -4.44, 9.01], [-4.7, -1.73, 10.0], [-6.58, -4.44, 10.99], [-6.58, -1.73, 11.98], [-4.7, -2.93, 13.59], [-4.7, -0.57, 13.64], [-6.58, -4.36, 16.82], [-6.58, -2.01, 16.88], [-4.7, -3.21, 18.48], [-4.7, -0.49, 19.46], [-6.58, -3.21, 20.47], [-6.58, -0.5, 21.44], [-4.7, -1.69, 23.05], [-4.7, -4.76, 23.11], [-6.58, -3.13, 26.29], [-6.58, -0.77, 26.34], [-4.7, -1.97, 27.95], [-4.7, -4.68, 28.92], [-6.58, -1.97, 29.94], [-6.58, -4.68, 30.9], [-4.69, -0.44, 32.53], [-4.71, -3.51, 32.54], [-2.82, -0.19, 7.37], [-2.83, -3.26, 7.39], [-8.47, -4.44, 9.01], [-0.94, -1.73, 10.0], [-2.82, -4.44, 10.99], [-2.82, -1.73, 11.98], [-8.46, -2.93, 13.59], [-0.94, -0.57, 13.64], [-2.82, -4.36, 16.82], [-2.82, -2.01, 16.88], [-8.46, -3.21, 18.48], [-0.94, -0.49, 19.46], [-2.82, -3.21, 20.47], [-2.82, -0.5, 21.44], [-0.94, -1.69, 23.05], [-8.46, -4.76, 23.11], [-2.82, -3.13, 26.29], [-2.82, -0.77, 26.34], [-0.94, -1.97, 27.95], [-8.46, -4.68, 28.92], [-2.82, -1.97, 29.94], [-2.82, -4.68, 30.91], [-0.95, -0.44, 32.54], [-8.46, -3.51, 32.54], [-6.58, -5.6, 7.37], [-6.59, -8.68, 7.39], [-4.7, -9.86, 9.01], [-4.7, -7.15, 10.0], [-6.58, -9.86, 10.99], [-6.58, -7.15, 11.98], [-4.7, -8.35, 13.59], [-4.7, -5.99, 13.64], [-6.58, -9.78, 16.82], [-6.58, -7.43, 16.88], [-4.7, -8.62, 18.48], [-4.7, -5.91, 19.46], [-6.58, -8.63, 20.47], [-6.58, -5.91, 21.44], [-4.7, -7.11, 23.05], [-4.7, -10.18, 23.11], [-6.58, -8.55, 26.29], [-6.58, -6.19, 26.34], [-4.7, -7.39, 27.95], [-4.7, -10.1, 28.92], [-6.58, -7.39, 29.94], [-6.58, -10.09, 30.9], [-4.71, -5.86, 32.53], [-4.68, -8.92, 32.54], [-2.82, -5.6, 7.37], [-10.35, -8.68, 7.39], [-8.47, -9.86, 9.01], [-8.46, -7.15, 10.0], [-10.34, -9.86, 10.99], [-2.82, -7.15, 11.98], [-8.46, -8.35, 13.59], [-8.46, -5.99, 13.64], [-10.34, -9.78, 16.82], [-2.82, -7.43, 16.88], [-8.46, -8.62, 18.48], [-8.46, -5.91, 19.46], [-10.34, -8.63, 20.47], [-2.82, -5.91, 21.44], [-8.46, -7.11, 23.05], [-8.46, -10.18, 23.11], [-10.34, -8.55, 26.29], [-2.82, -6.19, 26.34], [-8.46, -7.39, 27.95], [-8.46, -10.1, 28.92], [-2.82, -7.39, 29.94], [-10.34, -10.11, 30.9], [-8.45, -5.86, 32.53], [-8.48, -8.93, 32.54], [-7.81, -6.77, 59.87], [-6.56, -8.94, 58.21], [-5.3, -6.77, 56.23], [-7.81, -6.77, 54.6], [-6.56, -8.94, 52.93], [-9.06, -8.94, 50.96], [-7.81, -6.77, 49.29], [-6.56, -8.94, 46.43], [-5.31, -6.77, 44.77], [-7.81, -6.77, 42.8], [-6.56, -8.94, 41.14], [-9.07, -8.94, 39.49], [-7.83, -6.77, 37.5], [-6.57, -8.93, 35.85], [-4.05, -8.94, 59.87], [-6.56, -0.27, 58.21], [-9.06, -8.94, 56.23], [-4.05, -8.94, 54.6], [-6.56, -0.27, 52.93], [-1.54, -0.27, 50.96], [-4.04, -8.94, 49.29], [-6.56, -0.27, 46.43], [-9.07, -8.94, 44.77], [-4.05, -8.94, 42.8], [-6.56, -0.27, 41.14], [-1.55, -0.27, 39.48], [-4.06, -8.94, 37.51], [-6.57, -0.27, 35.85], [-7.81, -2.44, 59.87], [-6.56, -4.61, 58.21], [-5.3, -2.44, 56.23], [-7.81, -2.44, 54.6], [-6.56, -4.61, 52.93], [-9.06, -4.6, 50.96], [-7.81, -2.44, 49.29], [-6.56, -4.61, 46.43], [-5.31, -2.44, 44.77], [-7.81, -2.44, 42.8], [-6.56, -4.6, 41.14], [-9.08, -4.6, 39.48], [-7.83, -2.43, 37.5], [-6.58, -4.6, 35.85], [-4.05, -0.27, 59.87], [-2.8, -2.44, 58.21], [-1.54, -0.27, 56.23], [-4.05, -0.27, 54.6], [-2.79, -2.44, 52.93], [-5.3, -2.44, 50.96], [-4.04, -0.27, 49.29], [-2.8, -2.44, 46.43], [-1.55, -0.27, 44.77], [-4.05, -0.27, 42.8], [-2.8, -2.44, 41.14], [-5.31, -2.44, 39.47], [-4.06, -0.27, 37.5], [-2.81, -2.42, 35.82], [-4.05, -4.61, 59.87], [-2.8, -6.77, 58.21], [-9.06, -4.6, 56.23], [-4.05, -4.6, 54.6], [-2.79, -6.77, 52.93], [-5.3, -6.77, 50.96], [-4.04, -4.61, 49.29], [-2.8, -6.77, 46.43], [-9.07, -4.61, 44.77], [-4.05, -4.61, 42.8], [-2.8, -6.77, 41.14], [-5.31, -6.76, 39.48], [-4.06, -4.6, 37.49], [-2.81, -6.78, 35.83]], "largest_force_eV_per_A": 0.015}, "notes_on_the_results": {"warnings": ["Spin–orbit coupling may close or invert GeSb₂Te₄'s gap, so its edges may be out by a few tenths of an eV.", "In r²SCAN's narrower gaps the two crystals' bands overlap, so charge that passes between them may make the offsets too small.", "The comparison with measurements had no search of the whole zone, and took every spin–orbit shift from r²SCAN, so it doesn't test how the edges of GeSb₂Te₄ are found here."]}, "run_times": ["structure search with the learned potential PET-MAD and D3 (166 atoms): 253 s on 16 vCPUs (AMD EPYC).", "r²SCAN+rVV10 potentials and edges of a bulk crystal in our DFT code, 2 runs (7 to 8 atoms): 10 to 18 s each on 16 vCPUs (AMD EPYC, Intel Xeon).", "HSE06 band edges of a bulk crystal in our DFT code, 2 runs (7 to 8 atoms): 9 to 31 s each on 16 vCPUs (AMD EPYC).", "r²SCAN+rVV10 relaxation of a slab in our DFT code, 3 runs (70 to 166 atoms): 43 to 518 s each on 16 vCPUs (AMD EPYC, Intel Xeon).", "r²SCAN+rVV10 single point of a slab in our DFT code, 3 runs (70 to 166 atoms): 72 to 435 s each on 16 vCPUs (AMD EPYC).", "HSE06 band edges of ZrSe₃, at listed points and over the zone, in our DFT code (8 atoms): 13 s on 16 vCPUs (AMD EPYC).", "HSE06 band edges of GeSb₂Te₄, at listed points and over the zone, in our DFT code (7 atoms): 35 s on 16 vCPUs (Intel Xeon).", "HSE06 band edges of GeSb₂Te₄ over the zone, without and with spin–orbit coupling, each started from r²SCAN, in our DFT code (7 atoms): 131 s on 16 vCPUs (Intel Xeon)."]}